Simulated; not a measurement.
{"formula": "LaIrAl4Si2", "space_group": "P4/mmm", "property": "Bader charges", "method": {"name": "r²SCAN, with Bader's analysis of the density", "program": "our DFT code", "known_error": "In our tests on over 100 crystals, our DFT code's and VASP's mean charges of an element differed by 0.01 e in the median, and by about 0.3 e at most, in perchlorates, where our DFT code's match a calculation with all the electrons."}, "notes": ["A Bader charge is not an oxidation state: in a salt it's usually smaller, and in an alloy it also counts how the atoms share the space.", "Our own script averages the atoms' charges, and gives any maximum of the density on a bond between two like atoms of a non-metal or metalloid to those atoms.", "Electrons between the atoms, as in an electride, count as an atom's unless the density has a maximum there.", "The values leave out spin–orbit coupling."], "values": {"mean_charges_e": {"La": 1.44, "Ir": -5.03, "Al": 1.86, "Si": -1.92}, "mean_basin_volumes_Å3": {"La": 21.9, "Ir": 40.8, "Al": 7.4, "Si": 27.0}}, "structure": {"cell": {"a": 4.261, "c": 8.056}, "sites": [["La", "1a", 0, 0, 0], ["Ir", "1b", 0, 0, 0.5], ["Al", "4i", 0, 0.5, 0.3345], ["Si", "2h", 0.5, 0.5, 0.1435]], "relaxed_in": "r²SCAN", "starting_structure": "a guess, made by putting other elements into another crystal's structure, and relaxing or resizing it with learned potentials"}, "ground_state": {"method": "r²SCAN", "program": "our DFT code", "energy_above_hull_meV_per_atom": 0, "magnetic_order": "none"}, "run_times": {"this_property": ["Our DFT code, r²SCAN single point with Bader charges (8 atoms, 576 k-points): 28 s on 4 vCPUs (AMD EPYC)."]}}